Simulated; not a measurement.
{"series": "Single impacts of F on a rearranged form of amorphous SiO₂ with F, along the normal, aimed at point 1 of an evenly scattered sequence", "what_changes": "the impact's energy", "about": "These values are gathered from the members' own records, and the series may have further members that aren't given here. A pair of members is compared in the methods that have both. The methods disagree on it if two put it in opposite orders, each by more than any stated margin, and it's otherwise too close to tell if one is within that margin. Signs are counted likewise. A percentage is null where the mean size is within the margin. Agreement between methods doesn't show that they're right.", "quantities": [{"quantity": "the share of its energy that the projectile takes away, in %", "methods_and_checks": ["Each value is from one trajectory of a neutral atom into a slab at rest, by Born–Oppenheimer dynamics in VASP in the functional that is named. It hasn't been checked against measurements. The periodic cells are small, which can change what leaves and the damage. Such cells were tested against much larger ones with Ar, on a learned potential. Where either cell lost an atom off its top, both lost as many in about 70%. The counts of broken bonds differed by 28% of their mean. Bonds are judged by distance."], "members": [{"member": "5 eV", "note": "In r²SCAN: The F stays, and once relaxed lies 0.6 Å beneath the host's top, bonded to 1 Si (1.60 Å). Nothing leaves within 235 fs. Once relaxed, atoms of the slab that have moved by over 1 Å: 1 F (it began 1.4 Å beneath the host's top). The furthest move is 1.30 Å. Bonds between its remaining atoms that are broken: none. New ones: none.", "r²SCAN": 0.0}, {"member": "25 eV", "note": "In r²SCAN: The F hasn't left by the end, when it's 1.3 Å beneath the host's top, with 0.2 eV of kinetic energy. Knocked out through the back: O. The impact reaches the slab's back, so the slab wasn't relaxed. Its own record lists a doubt.", "r²SCAN": 0.0}]}, {"quantity": "the projectile's greatest depth beneath the host's highest atom, in Å", "methods_and_checks": ["Each value is from one trajectory of a neutral atom into a slab at rest, by Born–Oppenheimer dynamics in VASP in the functional that is named. It hasn't been checked against measurements."], "members": [{"member": "5 eV", "r²SCAN": 1.31}, {"member": "25 eV", "note": "Its own record lists a doubt.", "r²SCAN": 1.88}]}, {"quantity": "the greatest kinetic energy of any of the slab's atoms, in eV", "methods_and_checks": ["Each value is from one trajectory of a neutral atom into a slab at rest, by Born–Oppenheimer dynamics in VASP in the functional that is named. It hasn't been checked against measurements."], "members": [{"member": "5 eV", "r²SCAN": 3.51}, {"member": "25 eV", "note": "Its own record lists a doubt.", "r²SCAN": 17.11}]}, {"quantity": "the potential energy at the step with the greatest force on the projectile, in eV", "methods_and_checks": ["Single points in VASP on structures from one r²SCAN trajectory for each member, counted from the slab at rest and the projectile far away. All the methods share those structures, and what an impact leaves is partly chance, so their agreement doesn't make a jump between members a trend. No such energy has been checked against a measurement."], "members": [{"member": "5 eV", "r²SCAN": 2.27, "r²SCAN+rVV10": 2.21, "PBEsol": 1.8, "RPBE": 2.4}, {"member": "25 eV", "note": "Its own record lists a doubt.", "r²SCAN": 10.37, "r²SCAN+rVV10": 10.28, "PBEsol": 9.43, "RPBE": 10.48}], "agreement": {"margin": 0.2, "all methods": {"on_each_member's_sign": {"agree": 2, "disagree": 0}, "on_each_pair's_order": {"agree": 1, "disagree": 0}}, "r²SCAN+rVV10 against r²SCAN": {"on_each_member's_sign": {"agree": 2, "disagree": 0}, "on_each_pair's_order": {"agree": 1, "disagree": 0}, "mean_difference": -0.075, "mean_absolute_difference_as_percent_of_the_mean_size": 1.2, "mean_absolute_difference_in_changes_between_members_as_percent_of_their_mean_size": 0.4}, "PBEsol against r²SCAN": {"on_each_member's_sign": {"agree": 2, "disagree": 0}, "on_each_pair's_order": {"agree": 1, "disagree": 0}, "mean_difference": -0.705, "mean_absolute_difference_as_percent_of_the_mean_size": 11.2, "mean_absolute_difference_in_changes_between_members_as_percent_of_their_mean_size": 5.8}, "RPBE against r²SCAN": {"on_each_member's_sign": {"agree": 2, "disagree": 0}, "on_each_pair's_order": {"agree": 1, "disagree": 0}, "mean_difference": 0.12, "mean_absolute_difference_as_percent_of_the_mean_size": 1.9, "mean_absolute_difference_in_changes_between_members_as_percent_of_their_mean_size": 0.2}}}]}